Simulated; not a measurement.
{"film": "amorphous In–Si–Zn oxide (In:Si:Zn = 3:1:2)", "defect": "one H in an oxygen vacancy", "series": "Single H atoms in oxygen vacancies in amorphous In–Si–Zn oxide (In:Si:Zn = 3:1:2), from site to site", "method": "Plane-wave PAW DFT in our DFT code, at the one k-point (¼, ¼, ¼) and at the film's own fixed lattice. r²SCAN found the structures, with the middle of a smooth cutoff at 330 eV in the searches and then at 540 eV. HSE06, DD-PBE0 and HISS are single points at those structures, at 510 eV. DD-PBE0 has 1/ε∞ = 0.282 of exact exchange, by the film's calculated ε∞, and HISS is a double range-separated hybrid. An even number of electrons was relaxed without spin, and then tested for a lower magnetic state in r²SCAN, but in the hybrids only at saddles with a narrow gap. \"HSE06, relaxed\" is no single point, but has each structure converged again in HSE06. At each charge DFT relaxed starting structures about the site, and for a full shell that stayed there a learned potential proposed more. The lowest form at the site was taken, which needn't be the lowest in the cell. Where hops were searched, it then settled, step by step, into any lower minimum that it reaches with its electrons kept, either over less than 0.2 eV or, if that minimum is no hop away, by a way no higher than its lowest hop. Values are for the settled form unless they say otherwise. Only forms with the H on metal were searched, and a hydroxyl beside trapped electrons may lie lower, as one did by 1.1 eV in r²SCAN in a cell of amorphous SnO₂. Further electrons count as the defect's if a metal within 4.2 Å of the H has a good share of them, so their trap may be a new bond beside it. Some starts at −1 moved metals, an O or the H by 1 to 3 Å to make room for one, and how fast such a form arises is unknown. The learned potential followed up only the first round of those starts, and only where that gave a new or lower form. A hop moves an O or H by over 1.5 Å to another site, or changes what an H is bonded to. It keeps any trapped electrons at every minimum and saddle on its way, and in r²SCAN has a barrier back of at least 0.15 eV. Its barrier is r²SCAN's highest saddle over the start, with no zero-point energy or correction for images. Where it has several, those within 0.1 eV of that one were tested too, and some lower ones, as where its prefactor is large. Its rate adds the waiting time over any of them that lengthens the wait by a quarter or more in some method. An untested one may still be the slowest. A rate is along that one way, and counts no time in any minimum but the start. A hop's end may fall further. A single hop may be undone, so these aren't the activation energies of diffusion. Climbing-image nudged elastic bands (NEBs) ran towards the likeliest neighbouring minima. A saddle was sought at each hump, and any that converged was relaxed down both sides, until saddles, or NEBs with no hump, joined the two ends, or a few rounds had run. The lowest hops found are given, with each sort of end in turn. Rates are from harmonic transition-state theory with quantum modes and no thermal expansion, times Skodje and Truhlar's tunnelling factor for a parabolic barrier. A prefactor is one saddle's rate divided by exp(−barrier/kT), so it includes the zero-point energy, which the barrier leaves out. Every method's rate has r²SCAN's prefactor, in which any other mode within 15 cm⁻¹ of zero counts as 15. The modes are the whole cell's, at the lower cutoff. Structures and charges are r²SCAN's. A metal counts as bonded to O and to H within 2.65 and 2.45 Å for In, 2.15 and 1.95 Å for Si and 2.5 and 2.25 Å for Zn. A bond to O is broken or made if it passes that by 0.15 Å on both sides. Coordinates are in Å from the O, the vacant site, the H or the middle of two H.", "film's_making": "The film is modelled by 6 cubic and periodic cells of 145 atoms, with no surface and no hydrogen of their own. They're fully oxidised (In at +3, Si at +4, Zn at +2), so no cation dopes them, and they have no carriers. A learned potential cooled each from a melt, at 30 K/ps from 1,900 to 700 K, at no pressure. Its cations began mixed at random, and cells so small can't show whether they would separate. r²SCAN relaxed the cells to zero pressure, though a cube keeps a shear stress, mostly of 1 to 2 GPa, and aged them: it put a vacancy (neutral, and +2) or a proton at each O, or a hydride beside each metal atom, relaxed, undid that and relaxed again, and kept forms that were over 0.04 eV lower with no O–O or metal–metal bond. A wider search can still find lower ones. A sputtered or ALD film isn't made so, and its structure may differ.", "known_errors": "A random sample of defects was repeated, across some tens of amorphous oxides of In or Sn with various other cations. At the same structures, 55 r²SCAN barriers differed in VASP by 0.04 eV (root mean square; 5% of their mean). Against the RPA at the same structures, 227 barriers differed by 14% of their mean in r²SCAN, 8% in HSE06, 7% in DD-PBE0 and 18% in HISS (root mean squares). On average r²SCAN's were 7% lower, and HISS's 7% higher. The following tests are of the same methods in amorphous In–Ga–Zn oxides, and not in this film. At 34 sites r²SCAN's search was repeated with twice the effort and another seed. Of their 50 lowest barriers, 37 stayed within 0.05 eV. The rest moved by a median of 24%, and three several-fold, mostly as the defect began in another form. At the full cutoff and with opposite finite differences, 12 hops' r²SCAN prefactors moved by 0.08 of a decade (root mean square; 20%), but the harmonic approximation itself wasn't tested. Converged again in cells eight times as large, in r²SCAN at the lower cutoff, 61 barriers moved by 0.10 eV (root mean square; 12% of their mean), and most where the defect rearranges the film widely. Nine more had saddles whose filled level lay over r²SCAN's conduction edge or within 0.3 eV of it, and at least four of those ionised. Even with their electrons kept at the defect, the nine fell by 25% on average (17% in HSE06 at those structures), and two by over 75%.", "lab_check": "Nothing that this method gives for defects in this film has been checked against measurements. Against six measured amorphous oxides with Sn or Mg, HSE06's gaps were on average 31% too narrow, and HISS's and DD-PBE0's 12 and 15% off (root mean squares). What follows is of the same method in oxides of In, Ga and Zn alone. We found no measured barrier or rate that is known to be this defect's, so these values are unchecked. Models of films' anneals and transistors' drift that were built on like calculations have missed their tests against measurements.", "cell": {"atoms": "In30 Si10 Zn20 O85", "side_Å": 12.33, "film's_density_g/cm³": 5.81}, "site": "cell 2, site 100 (In3), an O that was chosen at random, apart from its cell's others", "charges": [{"charge": "+1", "start": {"vacant_O_site_in_the_perfect_film": {"its_metals_(and_how_many_O_each_has)": "In at 2.03 Å (5 O), In at 2.06 Å (5 O), In at 2.18 Å (6 O)", "Bader_charge_e": -1.26, "electron's_potential_energy_over_the_mean_at_O_eV": 0.19}, "hydrogen_is": "H on metal", "hydrogen": [{"nearest_O_Å": 2.685, "its_metals": "In at 1.86 Å (4 O), In at 1.87 Å (4 O)", "Bader_charge_e": -0.4}]}, "search": "36 relaxations at neighbouring places, 21 NEBs and 23 saddles", "hops": [{"hop": "from H on metal to a hydroxyl", "saddles_on_the_way": 1, "H_moves_Å": [2.2], "film's_change": {"furthest_move": "In by 0.24 Å"}, "saddle": {"its_unstable_mode_moves_most": "H", "hydrogen": [{"nearest_O_Å": 1.45, "its_metals": "In at 2.15 Å (4 O), In at 2.23 Å (4 O)", "Bader_charge_e": 0.01}], "atoms_within_3.5_Å_of_the_moving_H_xyz": "H 0.00 0.00 0.00; O -0.61 -0.27 1.29; In 1.88 -0.58 -0.87; In -0.16 1.28 -1.82; O 2.44 0.61 0.91; In -2.58 -0.52 0.59; Si -0.34 -1.44 2.45; Zn 1.56 2.30 1.23; O 2.01 -2.37 0.11; O -2.63 1.62 0.49; O -2.11 0.43 -2.55; O -0.63 -2.83 1.69; O 1.76 2.31 -1.74; O -0.23 2.88 1.81; O -2.74 -1.94 -0.85", "imaginary_wavenumber_cm⁻¹": 1261}, "end": {"hydrogen_is": "a hydroxyl", "hydrogen": [{"nearest_O_Å": 0.974, "next_O_Å": 2.17, "between_those_O_Å": 3.09, "nearest_O's_metals": "Si at 1.71 Å (4 O), In at 2.23 Å (5 O)", "Bader_charge_e": 0.62}], "trapped_electrons": {"of_the_highest_filled_level": "In with 4 O has 16% (and gains 0.58 e), In with 4 O has 15% (and gains 0.54 e)", "closest_of_those_metals": "In–In at 2.77 Å, against 3.19 in the perfect film"}}, "end_over_the_start_eV": {"r²SCAN": -0.18, "HSE06": -0.2, "DD-PBE0": -0.18, "HISS": -0.12, "HSE06, relaxed": -0.2}, "barrier_eV": {"r²SCAN": 0.81, "HSE06": 0.86, "DD-PBE0": 0.9, "HISS": 1.03, "HSE06, relaxed": 0.86}, "barrier's_range_across_methods": {"eV": 0.22, "percent_of_their_mean": 25}, "repeats": [{"method": "Exact exchange with RPA correlation in our DFT code, on r²SCAN's orbitals, with a screening cutoff of 200 eV and at the same k-point and structures. The program warns of so coarse a mesh, but in one InGaZnO₄ cell a 2×2×2 one moved a level and two barriers by under 0.01 eV (about 1% of a barrier).", "barrier_eV": 0.98}], "zero-point_change_eV": -0.09, "rates": {"100 °C": {"prefactor_THz": 560.0, "log10_of_the_rate_per_second": {"r²SCAN": 3.8, "HSE06": 3.2, "DD-PBE0": 2.7, "HISS": 0.8, "HSE06, relaxed": 3.2}, "range_in_decades": 3.0, "H's_rate_over_D's": 4.3}, "250 °C": {"prefactor_THz": 170.0, "log10_of_the_rate_per_second": {"r²SCAN": 6.4, "HSE06": 6.0, "DD-PBE0": 5.6, "HISS": 4.3, "HSE06, relaxed": 6.0}, "range_in_decades": 2.1, "H's_rate_over_D's": 2.3}, "400 °C": {"prefactor_THz": 110.0, "log10_of_the_rate_per_second": {"r²SCAN": 8.0, "HSE06": 7.6, "DD-PBE0": 7.3, "HISS": 6.3, "HSE06, relaxed": 7.6}, "range_in_decades": 1.7, "H's_rate_over_D's": 1.9}}}, {"hop": "from H on metal to a hydroxyl", "saddles_on_the_way": 1, "H_moves_Å": [3.49], "film's_change": {"furthest_move": "Zn by 0.93 Å", "move_over_0.5_Å": "1 Zn", "bonds_broken": "1 Zn–O"}, "saddle": {"its_unstable_mode_moves_most": "H", "hydrogen": [{"nearest_O_Å": 1.594, "its_metals": "In at 1.80 Å (4 O), In at 1.93 Å (4 O)", "Bader_charge_e": -0.14}], "atoms_within_3.5_Å_of_the_moving_H_xyz": "H 0.00 0.00 0.00; O 0.59 1.22 -0.84; In -1.50 0.15 -0.98; In 0.69 -1.80 0.13; O 1.24 -0.58 1.94; Zn 0.33 1.09 2.29; Zn 2.43 0.81 -1.32; O 2.60 -1.18 -0.61; O -1.05 -0.52 -2.91; Zn 0.33 3.07 -1.29; O 0.66 -2.75 -1.91; O -2.49 1.97 -1.27; O -1.86 -1.43 2.52", "imaginary_wavenumber_cm⁻¹": 1126}, "end": {"hydrogen_is": "a hydroxyl", "hydrogen": [{"nearest_O_Å": 0.985, "next_O_Å": 1.95, "between_those_O_Å": 2.85, "nearest_O's_metals": "Zn at 1.98 Å (4 O), Zn at 2.06 Å (4 O), In at 2.50 Å (4 O)", "Bader_charge_e": 0.59}], "trapped_electrons": {"in_a_bond_or_lone_pair_whose_level_is_mixed_with_r²SCAN's_highest_valence_state,_or_lies_under_it": "In with 4 O (and gains 0.66 e), In with 4 O (and gains 0.45 e)", "closest_of_those_metals": "In–In at 2.79 Å, against 3.19 in the perfect film"}}, "end_over_the_start_eV": {"r²SCAN": -1.08, "HSE06": -1.15, "DD-PBE0": -1.14, "HISS": -1.13, "HSE06, relaxed": -1.15}, "barrier_eV": {"r²SCAN": 1.32, "HSE06": 1.34, "DD-PBE0": 1.38, "HISS": 1.49, "HSE06, relaxed": 1.34}, "barrier's_range_across_methods": {"eV": 0.18, "percent_of_their_mean": 13}, "zero-point_change_eV": -0.05, "rates": {"100 °C": {"prefactor_THz": 220.0, "log10_of_the_rate_per_second": {"r²SCAN": -3.4, "HSE06": -3.8, "DD-PBE0": -4.2, "HISS": -5.8, "HSE06, relaxed": -3.8}, "range_in_decades": 2.4, "H's_rate_over_D's": 2.8}, "250 °C": {"prefactor_THz": 110.0, "log10_of_the_rate_per_second": {"r²SCAN": 1.4, "HSE06": 1.1, "DD-PBE0": 0.8, "HISS": -0.3, "HSE06, relaxed": 1.1}, "range_in_decades": 1.7, "H's_rate_over_D's": 1.9}, "400 °C": {"prefactor_THz": 86.0, "log10_of_the_rate_per_second": {"r²SCAN": 4.1, "HSE06": 3.9, "DD-PBE0": 3.6, "HISS": 2.8, "HSE06, relaxed": 3.9}, "range_in_decades": 1.3, "H's_rate_over_D's": 1.7}}}, {"hop": "H moves among the metals", "saddles_on_the_way": 1, "H_moves_Å": [3.21], "film's_change": {"furthest_move": "Zn by 1.59 Å", "move_over_0.5_Å": "3 Zn, 4 O and 1 In", "bonds_broken": "2 In–O and 4 Zn–O", "bonds_made": "2 In–O and 3 Zn–O"}, "saddle": {"its_unstable_mode_moves_most": "H", "hydrogen": [{"nearest_O_Å": 2.42, "its_metals": "In at 1.80 Å (4 O), In at 2.34 Å (5 O)", "Bader_charge_e": -0.41}], "atoms_within_3.5_Å_of_the_moving_H_xyz": "H 0.00 0.00 0.00; In 0.33 -1.28 1.23; In 0.02 -0.86 -2.18; O -1.79 0.11 -1.62; O -0.98 1.91 1.16; Zn 2.39 0.83 0.11; O 0.19 -2.48 -0.67; In -2.43 0.84 0.32; O 2.38 -1.01 0.69; O 0.31 -0.08 3.01; O 2.07 -1.25 -2.33", "imaginary_wavenumber_cm⁻¹": 172}, "end": {"hydrogen_is": "H on metal", "hydrogen": [{"nearest_O_Å": 2.599, "its_metals": "Zn at 1.69 Å (3 O), In at 1.99 Å (5 O)", "Bader_charge_e": -0.47}]}, "end_over_the_start_eV": {"r²SCAN": 1.32, "HSE06": 1.44, "DD-PBE0": 1.47, "HISS": 1.61}, "barrier_eV": {"r²SCAN": 1.53, "HSE06": 1.62, "DD-PBE0": 1.65, "HISS": 1.78}, "barrier's_range_across_methods": {"eV": 0.25, "percent_of_their_mean": 15}, "zero-point_change_eV": -0.02, "rates": {"100 °C": {"prefactor_THz": 10.0, "log10_of_the_rate_per_second": {"r²SCAN": -7.7, "HSE06": -8.9, "DD-PBE0": -9.2, "HISS": -11.1}, "range_in_decades": 3.3, "H's_rate_over_D's": 1.3}, "250 °C": {"prefactor_THz": 9.2, "log10_of_the_rate_per_second": {"r²SCAN": -1.8, "HSE06": -2.6, "DD-PBE0": -2.9, "HISS": -4.2}, "range_in_decades": 2.4, "H's_rate_over_D's": 1.2}, "400 °C": {"prefactor_THz": 8.9, "log10_of_the_rate_per_second": {"r²SCAN": 1.5, "HSE06": 0.8, "DD-PBE0": 0.6, "HISS": -0.4}, "range_in_decades": 1.9, "H's_rate_over_D's": 1.2}}, "notes": ["At the saddle, relaxing in HSE06 led to another structure, with a move of 0.9 Å, so that has no value.", "At the end, relaxing in HSE06 led to another structure, with a move of 0.8 Å, so that has no value."]}]}], "note_on_the_runs": "A run of rough relaxations has up to four, with the time of all and the steps of the longest.", "run_times": ["rough r²SCAN relaxations of a search, in our DFT code, 9 runs (145 atoms): 352 to 1,779 s each on 4 vCPUs (AMD EPYC, Intel Xeon).", "rough r²SCAN bands, with their saddles and descents, in our DFT code, 21 runs (145 atoms): 257 to 3,565 s each on 4 vCPUs (AMD EPYC, Intel Xeon).", "r²SCAN saddle search and single point, in our DFT code, 3 runs (145 atoms): 463 to 574 s each on 8 vCPUs (Intel Xeon).", "single points in HSE06, DD-PBE0, HISS, with the search for lower states, in our DFT code, 6 runs (145 atoms): 520 to 767 s each on 16 vCPUs (AMD EPYC, Intel Xeon).", "HSE06 saddle search and single point, in our DFT code, 3 runs (145 atoms): 561 to 2,002 s each on 16 vCPUs (AMD EPYC, Intel Xeon).", "r²SCAN relaxation and single point, in our DFT code, 3 runs (145 atoms): 155 to 337 s each on 8 vCPUs (AMD EPYC, Intel Xeon).", "HSE06 relaxation and single point, in our DFT code, 3 runs (145 atoms): 381 to 1,288 s each on 16 vCPUs (AMD EPYC).", "the whole cell's rough r²SCAN force constants, by finite differences, in our DFT code, 4 runs (145 atoms): 118 to 147 s each on one H100.", "single point with r²SCAN, then the RPA, in our DFT code, 2 runs (145 atoms): 69 to 71 s each on one H100."]}